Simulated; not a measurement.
{"series": "The cleavage of bcc crystals on (1 0 0), with H between sites, 1 in 4 cells", "what_changes": "the crystal", "about": "These values are gathered from the members' own records, and the series may have further members that aren't given here. A pair of members is compared in the methods that have both. The methods disagree on it if two put it in opposite orders, each by more than any stated margin, and it's otherwise too close to tell if one is within that margin. Signs are counted likewise. A percentage is null where the mean size is within the margin. Agreement between methods doesn't show that they're right.", "quantities": [{"quantity": "the change in the relaxed work of separation, in eV for each guest", "methods_and_checks": [{"for": ["Fe"], "about": "The work of separation is the energy to part the crystal at a cut, per unit area, and so is the sum of the two new faces' energies. The rigid one moves the two sides apart with no atom relaxed, and the traction is its slope with the opening. The relaxed work's change for each guest is the guest's energy on the new face less that in the crystal, which is the segregation energy in Rice and Wang's theory of embrittlement. A negative one weakens the crystal. The number of guests is fixed, as in a fast fracture, and every cell is neutral. PBEsol relaxed a member in VASP 6.6.1 (a patched build), and any other functional is a single point on its structures, strained to its own lattice but for HSE06 and r²SCAN+rVV10. On the cases calculated so far, the main method passed its check against published measurements, most of them taken from abstracts or at second hand: against hydrogen's measured heats of adsorption on metals, less those of solution, the sign was right in 16 of 16. The size was off by 27% (0.19 eV) at the median of 16, and typically 1.3 times the measured one, and the order was right in 96% of the pairs whose measurements differ by over 30%."}, {"for": ["Mo"], "about": "The work of separation is the energy to part the crystal at a cut, per unit area, and so is the sum of the two new faces' energies. The rigid one moves the two sides apart with no atom relaxed, and the traction is its slope with the opening. The relaxed work's change for each guest is the guest's energy on the new face less that in the crystal, which is the segregation energy in Rice and Wang's theory of embrittlement. A negative one weakens the crystal. The number of guests is fixed, as in a fast fracture, and every cell is neutral. r²SCAN relaxed a member in VASP 6.6.1 (a patched build), and any other functional is a single point on its structures, strained to its own lattice but for HSE06 and r²SCAN+rVV10. On the cases calculated so far, the main method passed its check against published measurements, most of them taken from abstracts or at second hand: against hydrogen's measured heats of adsorption on metals, less those of solution, the sign was right in 16 of 16. The size was off by 27% (0.19 eV) at the median of 16, and typically 1.3 times the measured one, and the order was right in 96% of the pairs whose measurements differ by over 30%."}], "members": [{"member": "Fe", "note": "r²SCAN+rVV10 gave no result for the clean crystal. Its run crashed, or ran out of time or memory.", "PBEsol": -0.81, "r2SCAN": -0.28, "RPBE": -0.47}, {"member": "Mo", "note": "From either of two starts, a single point for PBEsol's value kept under half the moments of the state that it repeats, so it may be another magnetic state's. From either of two starts, a single point for RPBE's value kept under half the moments of the state that it repeats, so it may be another magnetic state's. r²SCAN gave the host's atoms at the faces moments of up to 0.74 μB, though the crystal isn't a magnet. It tends to overstate metals' magnetism.", "r2SCAN": -1.42, "PBEsol": -1.3, "RPBE": -1.36, "r2SCAN+rVV10": -1.41}], "agreement": {"margin": 0.03, "all methods": {"on_each_member's_sign": {"agree": 2, "disagree": 0}, "on_each_pair's_order": {"agree": 1, "disagree": 0}}, "r2SCAN against PBEsol": {"on_each_member's_sign": {"agree": 2, "disagree": 0}, "on_each_pair's_order": {"agree": 1, "disagree": 0}, "mean_difference": 0.205, "mean_absolute_difference_as_percent_of_the_mean_size": 30.8, "mean_absolute_difference_in_changes_between_members_as_percent_of_their_mean_size": 132.7}, "RPBE against PBEsol": {"on_each_member's_sign": {"agree": 2, "disagree": 0}, "on_each_pair's_order": {"agree": 1, "disagree": 0}, "mean_difference": 0.14, "mean_absolute_difference_as_percent_of_the_mean_size": 19.0, "mean_absolute_difference_in_changes_between_members_as_percent_of_their_mean_size": 81.6}}}, {"quantity": "the change in the peak of the rigid traction, in per cent", "methods_and_checks": [{"for": ["Fe"], "about": "The work of separation is the energy to part the crystal at a cut, per unit area, and so is the sum of the two new faces' energies. The rigid one moves the two sides apart with no atom relaxed, and the traction is its slope with the opening. The relaxed work's change for each guest is the guest's energy on the new face less that in the crystal, which is the segregation energy in Rice and Wang's theory of embrittlement. A negative one weakens the crystal. The number of guests is fixed, as in a fast fracture, and every cell is neutral. PBEsol relaxed a member in VASP 6.6.1 (a patched build), and any other functional is a single point on its structures, strained to its own lattice but for HSE06 and r²SCAN+rVV10. On the cases calculated so far, the main method passed its check against published measurements, most of them taken from abstracts or at second hand: against hydrogen's measured heats of adsorption on metals, less those of solution, the sign was right in 16 of 16. The size was off by 27% (0.19 eV) at the median of 16, and typically 1.3 times the measured one, and the order was right in 96% of the pairs whose measurements differ by over 30%."}, {"for": ["Mo"], "about": "The work of separation is the energy to part the crystal at a cut, per unit area, and so is the sum of the two new faces' energies. The rigid one moves the two sides apart with no atom relaxed, and the traction is its slope with the opening. The relaxed work's change for each guest is the guest's energy on the new face less that in the crystal, which is the segregation energy in Rice and Wang's theory of embrittlement. A negative one weakens the crystal. The number of guests is fixed, as in a fast fracture, and every cell is neutral. r²SCAN relaxed a member in VASP 6.6.1 (a patched build), and any other functional is a single point on its structures, strained to its own lattice but for HSE06 and r²SCAN+rVV10. On the cases calculated so far, the main method passed its check against published measurements, most of them taken from abstracts or at second hand: against hydrogen's measured heats of adsorption on metals, less those of solution, the sign was right in 16 of 16. The size was off by 27% (0.19 eV) at the median of 16, and typically 1.3 times the measured one, and the order was right in 96% of the pairs whose measurements differ by over 30%."}], "members": [{"member": "Fe", "note": "r²SCAN+rVV10 gave no result for the clean crystal. Its run crashed, or ran out of time or memory.", "PBEsol": -4.0, "r2SCAN": 1.7, "RPBE": -0.3}, {"member": "Mo", "note": "From either of two starts, a single point for PBEsol's value kept under half the moments of the state that it repeats, so it may be another magnetic state's. From either of two starts, a single point for RPBE's value kept under half the moments of the state that it repeats, so it may be another magnetic state's. r²SCAN gave the host's atoms at the faces moments of up to 0.74 μB, though the crystal isn't a magnet. It tends to overstate metals' magnetism.", "r2SCAN": -6.8, "PBEsol": -5.8, "RPBE": -6.6, "r2SCAN+rVV10": -6.6}], "agreement": {"margin": 1.0, "all methods": {"on_each_member's_sign": {"agree": 1, "disagree": 1}, "on_each_pair's_order": {"agree": 1, "disagree": 0}}, "r2SCAN against PBEsol": {"on_each_member's_sign": {"agree": 1, "disagree": 1}, "on_each_pair's_order": {"agree": 1, "disagree": 0}, "mean_difference": 2.35, "mean_absolute_difference_as_percent_of_the_mean_size": 68.4, "mean_absolute_difference_in_changes_between_members_as_percent_of_their_mean_size": 372.2}, "RPBE against PBEsol": {"on_each_member's_sign": {"agree": 1, "disagree": 0, "too_close_to_tell": 1}, "on_each_pair's_order": {"agree": 1, "disagree": 0}, "mean_difference": 1.45, "mean_absolute_difference_as_percent_of_the_mean_size": 45.9, "mean_absolute_difference_in_changes_between_members_as_percent_of_their_mean_size": 250.0}}}]}